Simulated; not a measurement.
{"reaction": "Mo(PhEt)2 + CH3 → Mo(cyclo[C(CHCH3)CHCHCHCHCH])(PhEt) + CH4", "what": "Abstraction in the gas: CH3 takes H from C.", "abbreviations": {"PhEt": "ethylbenzene, C8H10"}, "about": "One reaction of two uncharged molecules in the gas. The first is a precursor for atomic layer or chemical vapour deposition, a fragment of one or the product of its earlier exchanges, and the other a co-reactant, etchant, by-product or radical that it may meet. Such reactions run where doses overlap, and are only analogues of those on a surface. The reaction was listed by rule, so the same pair may react faster in another way, and its molecules may never have been made. Each is taken as a monomer, though some, such as BH3 and many of Al's, dimerise. Formulas show which atoms are joined, and no multiple bonds.", "method": {"program": "PySCF 2.15.1, in Gaussian basis sets with density fitting. Elements beyond Kr have scalar-relativistic core potentials, and lighter ones no relativity.", "search": "The learned potential OrbMol-v2 searched each molecule's shapes, conformers and spins. It sought the path from random guesses with the bonds half made, and by drawing the free molecules together, and followed each saddle down on both sides. Isomers of one complex are taken to interconvert freely.", "structures": "The lowest few forms of each molecule and the lowest path's saddles were relaxed in ωB97X-D3(BJ), in def2-TZVP with def2-SVP on C and H. So were that path's intermediates, and the reactants' complex and the deepest one where the potential binds them by over 34 kJ/mol, in one whole spin. That functional also gave the harmonic vibrations (by finite differences), the dipoles, the Mayer bond orders and the Hirshfeld charges, whose free atoms are spherical, spin-restricted Hartree–Fock ones.", "energies": "Single points on those structures in def2-TZVPD, with no counterpoise correction. ωB97M-V is the main method, and each molecule has the spin that is lowest in it. Open shells are unrestricted, and so is a singlet saddle, pair's complex or molecule with a partly filled d shell, where ωB97X-D3(BJ) finds that lower. Those states were tested for stability only in that functional, from which the others start. The d⁰ molecules of Cr, Ru and Os were tested too, unless a doubt says otherwise, but are taken as open shells only where all four functionals prefer that by 8 kJ/mol or more, since exact exchange favours it. Other singlet molecules are restricted and untested. r²SCAN has no exact exchange, and usually puts barriers too low. Spin–orbit coupling is left out, but for the levels of free O, OH and halogen atoms, which are from separate first-order PBE0 runs in our DFT code.", "thermal_terms": "Ideal gases at 1 bar, of rigid rotors with unscaled harmonic vibrations, each in one conformer. The entropy of modes under about 100 cm⁻¹ is damped by Grimme's formula. All the methods share these terms.", "rates": "Transition-state theory from the free reactants over each saddle, with Eckart's tunnelling. That is in series with their meeting, as hard spheres 5 Å across, and with the products' parting, by detailed balance with such a meeting (or for a single product, with its falling apart at kT/h). They're forward rates, in the limit of high pressure, with any complex in a steady state. An error of 10 kJ/mol changes one eightfold at 300 °C. The shared entropies' error can be tenfold too, and isn't in the spread."}, "known_errors": ["Against measurements on small molecules, ωB97M-V missed three of our five marks. Its reaction enthalpies are off by 7 kJ/mol on average (8%) in 27 cases with no transition metal, which passed, and by 20 (24%) in 14 with one, which missed. Its 16 rates of abstraction are off threefold on average, which passed. Its 12 other rates are off twentyfold, and their changes between like cases by 106%, which missed. The worst are its only two of transition metals: Ti(NMe2)4 with NH3 is ten million times too slow, for no known reason, and Fe(CO)4 with H2, which changes spin, 20,000 times too fast. Its 20 activation energies are off by 7 kJ/mol (42%), which missed. In that order CCSD(T), which lacks that Ti case, is off by 6%, 16%, elevenfold, eightfold and 21%. Four more cases have no calculated rate. Nearly all the rates are of silanes and germanes, and none is of Mo, W, Ru, Rh or Ir, nor of an exchange between centres, a silylation, an addition to an oxo or a transfer of O.", "In 47 random cases with a rate, most of them small, a separate search from other random starts gave one over ten times higher in 1 (2%), by 300,000 times, and over ten times lower in 2.", "DFT refines only the potential's lowest saddle for a stage, unless that fails. "], "molecules": {"Mo(PhEt)2": {"spin": "singlet", "reacting_bonds": ["C–H 1.10 Å, order 0.94"], "charges_e": ["Mo +0.24", "C -0.07"], "dipole_D": 0.42, "symmetry_number": 2}, "CH3": {"spin": "doublet", "dipole_D": 0.0, "symmetry_number": 6}, "Mo(cyclo[C(CHCH3)CHCHCHCHCH])(PhEt)": {"spin": "doublet", "charges_e": ["Mo +0.27"], "dipole_D": 0.64, "symmetry_number": 1}, "CH4": {"spin": "singlet", "reacting_bonds": ["C–H 1.10 Å, order 1.00"], "dipole_D": 0.0, "symmetry_number": 12}}, "reaction_enthalpy_at_298_K_kJ_mol": {"ωB97M-V": -69.9, "PW6B95-D3(BJ)": -82.0, "PBE0-D3(BJ)": -74.0, "r²SCAN-D4": -76.6, "range": "12.1 kJ/mol, 16% of their mean size", "signs": "agree"}, "of_which_zero_point_kJ_mol": 3.2, "reaction_entropy_at_298_K_J_mol_K": 8.7, "ωB97M-V_reaction_free_energy_at_1_bar_kJ_mol": {"100 °C": -73.2, "200 °C": -74.1, "300 °C": -74.9, "400 °C": -75.6}, "paths": [{"whole_spin": "doublet", "tries": 224, "path": "The lowest found. A lower one may exist.", "stages": [{"saddle_between": "the reactants' complex and the products' complex, by descents on the potential, whose saddle is like this one", "imaginary_mode_cm-1": "1759i", "enthalpy_over_the_free_reactants_at_298_K_kJ_mol": {"ωB97M-V": 42.2, "PW6B95-D3(BJ)": 31.0, "PBE0-D3(BJ)": 27.3, "r²SCAN-D4": 26.1, "range": "16.1 kJ/mol, 51% of their mean size", "signs": "agree"}, "of_which_zero_point_kJ_mol": -2.7, "entropy_at_298_K_J_mol_K": -133.1, "parting": ["C–H 1.30 Å, order 0.53"], "forming": ["C–H 1.40 Å, order 0.52"], "charge_on_the_first_reactants_atoms_e": 0.02, "spin_on_them": 0.48, "structure_Å": "Mo 0.00 0.00 0.00; C 2.05 0.14 -4.28; H 2.67 -0.76 -4.15; H 1.16 -0.15 -4.85; H 2.63 0.87 -4.88; C 1.67 0.74 -2.92; H 1.07 1.65 -3.06; H 2.57 1.04 -2.37; C 0.88 -0.24 -2.08; C 1.54 -1.15 -1.21; H 2.62 -1.11 -1.12; C 0.80 -2.08 -0.42; H 1.32 -2.75 0.26; C -0.62 -2.12 -0.52; H -1.19 -2.82 0.09; C -1.29 -1.22 -1.40; H -2.38 -1.24 -1.46; C -0.55 -0.29 -2.17; H -1.07 0.42 -2.82; C 2.84 3.57 1.35; H 2.13 4.39 1.55; H 3.05 3.08 2.31; H 3.78 4.02 0.97; C 2.27 2.58 0.35; H 2.13 3.01 -0.65; H 3.21 1.70 0.18; C 1.04 1.86 0.80; C -0.25 2.22 0.30; H -0.32 3.00 -0.46; C -1.42 1.57 0.77; H -2.40 1.85 0.37; C -1.32 0.55 1.76; H -2.22 0.04 2.10; C -0.05 0.17 2.26; H 0.03 -0.63 3.00; C 1.12 0.82 1.78; H 2.10 0.52 2.16; C 4.32 0.85 0.11; H 5.12 1.40 0.64; H 4.52 0.72 -0.96; H 4.00 -0.07 0.61"}], "lowest_complexes_found": [{"what": "the reactants' complex", "enthalpy_over_the_free_reactants_at_298_K_kJ_mol": {"ωB97M-V": -5.9, "PW6B95-D3(BJ)": -6.4, "PBE0-D3(BJ)": -5.8, "r²SCAN-D4": -4.3, "range": "2.1 kJ/mol, of values near zero", "signs": "agree"}, "entropy_at_298_K_J_mol_K": -98.1, "parting": ["C–H 1.10 Å, order 0.94"], "forming": ["C–H 4.79 Å, order 0.00"], "charge_on_the_first_reactants_atoms_e": 0.0, "spin_on_them": 0.02}]}], "rates": {"°C": [100, 200, 300, 400], "log10_rate_constant_cm3_per_molecule_and_s": {"ωB97M-V": [-18.3, -17.3, -16.5, -15.9], "PW6B95-D3(BJ)": [-16.8, -16.1, -15.5, -15.1], "PBE0-D3(BJ)": [-16.3, -15.7, -15.2, -14.8], "r²SCAN-D4": [-16.2, -15.6, -15.1, -14.7], "range": [2.1, 1.7, 1.4, 1.2]}, "ωB97M-V_log10_chance_per_collision": [-9.0, -8.1, -7.4, -6.8], "ωB97M-V_limited_at_300_°C_by": "a saddle", "ωB97M-V_tunnelling_factor_at_the_highest_saddle": [10.0, 3.8, 2.4, 1.9]}, "run_times": ["search over shapes, conformers and spins, with the learned potential OrbMol-v2, 2 runs (36 to 37 atoms): 373 to 418 s each on 16 vCPUs (AMD EPYC).", "ωB97X-D3(BJ) relaxations and vibrations, and single points in four functionals, in PySCF, 2 runs (36 to 37 atoms): 12,608 to 18,079 s each on 16 vCPUs (AMD EPYC).", "search over shapes, conformers and spins, with the learned potential OrbMol-v2, 2 runs (4 to 5 atoms): 9 to 13 s each on 4 vCPUs (AMD EPYC, Intel Xeon).", "ωB97X-D3(BJ) relaxations and vibrations, and single points in four functionals, in PySCF, 2 runs (4 to 5 atoms): 15 to 17 s each on 4 vCPUs (AMD EPYC).", "search for a reaction's path, with the learned potential OrbMol-v2, 2 runs (41 atoms): 2,141 to 2,686 s each on 16 vCPUs (AMD EPYC).", "ωB97X-D3(BJ) saddle search and vibrations, and single points in four functionals, in PySCF (41 atoms): 22,261 s on 16 vCPUs (AMD EPYC).", "ωB97X-D3(BJ) relaxation of a complex, its vibrations, and single points in four functionals, in PySCF (41 atoms): 32,096 s on 16 vCPUs (AMD EPYC)."]}